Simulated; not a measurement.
{"series": "Pairs of Mg on a site of Al with a defect on a site of Al in θ-Al2O3, at the charge -1", "what_changes": "the partner", "about": "These values are gathered from the members' own records, and the series may have further members that aren't given here. A pair of members is compared in the methods that have both. The methods disagree on it if two put it in opposite orders, each by more than any stated margin, and it's otherwise too close to tell if one is within that margin. Signs are counted likewise. A percentage is null where the mean size is within the margin. Agreement between methods doesn't show that they're right.", "quantities": [{"quantity": "the relaxation volume with the Fermi level tied to the valence band's edge, in Å³", "methods_and_checks": ["Plane-wave PAW DFT, from supercells' stresses, with each method on its own lattice. Against measurements, and as a share of their mean size, HSE06 missed the volumes of 12 dopants in Si, Ge, GaAs and diamond by 20% on average, the pressure shifts of 16 levels in Si, Ge, GaAs and InP by 19%, and the traceless dipoles of 6 defects in Si and diamond by 26%, with every clear sign right. Most of those levels' shifts are largely the band's own. No other host was checked, and so no oxide or nitride."], "members": [{"member": "Hf on a site of Al", "HSE06": 17.2, "DD-r²SCAN": 16.8, "r²SCAN": 16.9, "HSEsol": 16.6}, {"member": "Mg on a site of Al", "note": "In the search this pair lay above its separated parts at every Fermi level, so it isn't bound, and would last only while they can't move.", "HSE06": 11.8, "DD-r²SCAN": 11.5, "HSEsol": 11.2}], "agreement": {"margin": 0.7, "all methods": {"on_each_member's_sign": {"agree": 2, "disagree": 0}, "on_each_pair's_order": {"agree": 1, "disagree": 0}}, "DD-r²SCAN against HSE06": {"on_each_member's_sign": {"agree": 2, "disagree": 0}, "on_each_pair's_order": {"agree": 1, "disagree": 0}, "mean_difference": -0.35, "mean_absolute_difference_as_percent_of_the_mean_size": 2.4, "mean_absolute_difference_in_changes_between_members_as_percent_of_their_mean_size": 1.9}, "HSEsol against HSE06": {"on_each_member's_sign": {"agree": 2, "disagree": 0}, "on_each_pair's_order": {"agree": 1, "disagree": 0}, "mean_difference": -0.6, "mean_absolute_difference_as_percent_of_the_mean_size": 4.1, "mean_absolute_difference_in_changes_between_members_as_percent_of_their_mean_size": 0.0}}}]}